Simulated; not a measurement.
{"property": "energy of slip along a plane", "host": "InN", "host_structure": "wurtzite", "slip": "slip by 1/3[-1 2 -1 0] on (1 0 -1 0)", "condition": "+3% of normal strain", "series": ["The slip by 1/3[-1 2 -1 0] on (1 0 -1 0) in wurtzite InN, by normal strain"], "definition": "It's the generalised stacking-fault energy: the excess over the perfect crystal, for each unit of area, as the crystal above a plane slips on that below. Its highest value is the unstable fault energy, and isn't a dislocation's Peierls barrier. On the straight path the atoms and the cell relax only along the normal. Its second half mirrors its first. No atom relaxes along the vector, and the plane keeps its smallest cell, so a lower route may exist. Where the plane has unlike gaps between its layers of atoms, the curve is for one of them, which the structure shows. The strain lies along the normal, with the plane's lattice held. Every functional's energy is at r²SCAN's constant normal stress, and counts the work done against that, which is most of the strain's effect, so their agreement on it says little.", "method": "r²SCAN, with plane waves and PAW, in a leaning periodic cell of 28 atoms with no vacuum, and one slip plane in its 22 Å. The learned potential PET-MAD mapped 143 shifts, up to 1.2 Å to either side of the straight path, in the unstrained neutral crystal. It found no route over 4% lower, and r²SCAN's top fell by under 2% when it was shaken and freed sideways. The plane waves faded out smoothly about a cutoff of 510 eV, with Gaussian smearing of 0.05 eV, and energies are taken to zero width. It was relaxed on 8×5×1 k-points, and its energy is on 13×8×1. The DFT code's search for lower electronic states ran on each final structure, and included magnetic ones. HSE06, PBEsol and LDA repeated the highest points as single points on r²SCAN's structures, at 480, 480 and 480 eV. The structures were scaled by 0.998 for PBEsol and 0.988 for LDA, which brings the pure host to that functional's own volume. HSE06 took the coarser mesh, and its energies add r²SCAN's change from that to the finer one. There is no spin–orbit coupling, and no vibration or temperature. Neighbours are listed out to 2.64 Å, or to 1.22 times the nearest one's distance if that is more.", "known_errors": "The energy of slip hasn't been checked against measurements. Cells half as long again moved six curves' tops by 0.3% on average. A search on a wider grid, with about four times the points, found no lower unbroken path for any of 20 curves drawn at random. The effect of strain or of carriers hasn't been checked against measurements.", "doubts": ["Some of these results are doubtful; see the notes after them."], "geometry_r2SCAN": {"vector_in_the_printed_cells_ang": [-3.548, 0.0, 0.0], "its_length_ang": 3.548, "gap_between_the_atomic_planes_ang": 2.076}, "straight_path": {"highest_energy_mJ_per_m2": {"r2SCAN": 1427, "HSE06": 1561, "PBEsol": 1349, "LDA": 1428}, "agreement": "The methods agree on the sign. They span 212, or 15% of their mean size.", "its_share_of_the_vector": 0.5, "steepest_slope_r2SCAN_GPa": 13.19, "curve_r2SCAN": {"share_of_the_vector": [0.083, 0.167, 0.25, 0.333, 0.417, 0.5], "energy_mJ_per_m2": [66.3, 269, 590, 974, 1300, 1427], "restoring_stress_GPa": [4.62, 9.03, 12.41, 12.86, 8.3, 0.0], "expansion_along_the_normal_ang": [0.0, 0.0, 0.02, 0.04, 0.08, 0.1], "gap_on_the_mesh_eV": [0.72, 0.7, 0.66, 0.6, 0.54, 0.52], "shortest_distance_across_the_plane_ang": ["In–N 2.20", "N–In 2.23", "N–In 2.29", "N–In 2.40", "In–N 2.58", "In–N 2.77"]}, "at_the_highest_point_r2SCAN": {"on_the_coarser_mesh_mJ_per_m2": 1429, "nearest_inequivalent_atoms": [{"element": "In", "height_ang": -4.27, "neighbours_ang": "4 N at 2.186", "bader_charge_e": 1.54}, {"element": "N", "height_ang": -4.25, "neighbours_ang": "3 In at 2.185, 1 In at 2.193", "bader_charge_e": -1.54}, {"element": "N", "height_ang": -2.19, "neighbours_ang": "2 In at 2.187, 2 In at 2.207", "bader_charge_e": -1.51}, {"element": "In", "height_ang": -2.16, "neighbours_ang": "1 N at 2.188, 1 N at 2.193, 2 N at 2.244", "bader_charge_e": 1.49}, {"element": "In", "height_ang": -1.06, "neighbours_ang": "1 N at 2.190, 2 N at 2.207", "bader_charge_e": 1.52}, {"element": "N", "height_ang": -0.96, "neighbours_ang": "1 In at 2.190, 2 In at 2.244", "bader_charge_e": -1.51}], "cell_ang": [[3.548, 0.0, 0.0], [0.0, 5.722, 0.0], [0.0, 0.0, 22.255]], "atoms_ang": ["N 0.000 3.550 0.976", "In 0.000 0.015 0.989", "In 1.774 2.876 2.056", "N 1.774 0.689 2.070", "N 1.774 3.550 4.138", "In 1.774 0.015 4.156", "In 0.000 2.876 5.219", "N 0.000 0.689 5.238", "N 0.000 3.550 7.300", "In 0.000 0.015 7.325", "In 1.774 2.876 8.428", "N 1.774 0.689 8.522", "N 0.000 3.550 10.450", "In 0.000 0.015 10.544", "In 1.774 2.876 11.647", "N 1.774 0.689 11.672", "N 1.774 3.550 13.734", "In 1.774 0.015 13.752", "In 0.000 2.876 14.816", "N 0.000 0.689 14.834", "N 0.000 3.550 16.901", "In 0.000 0.015 16.916", "In 1.774 2.876 17.982", "N 1.774 0.689 17.996", "N 1.774 3.550 20.067", "In 1.774 0.015 20.080", "In 0.000 2.876 21.147", "N 0.000 0.689 21.160"]}}, "perfect_crystal_r2SCAN": {"space_group": "P6_3mc (186)", "unstrained_cell_to_which_the_indices_refer": {"a_ang": 3.548, "b_ang": 3.548, "c_ang": 5.722, "alpha": 90.0, "beta": 90.0, "gamma": 120.0}, "bulk_modulus_at_fixed_shape_and_sites_GPa": 140, "unstrained_gap_eV": 0.08, "stress_xx_yy_zz_GPa_tension_positive": [2.9, 2.5, 6.5], "atoms": [{"element": "N", "neighbours_ang": "2 In at 2.183, 2 In at 2.189", "bader_charge_e": -1.54}, {"element": "In", "neighbours_ang": "2 N at 2.183, 2 N at 2.189", "bader_charge_e": 1.54}]}, "notes_on_the_results": {"doubts": ["In HSE06 the DFT code warned of gap_may_close. That is a numerical caution on a cell with little or no gap, and not a finding."]}, "run_times": ["r²SCAN relaxation of the perfect crystal, in the DFT code (4 atoms): 14 s on 8 vCPUs (AMD EPYC).", "a search of paths of slip on the learned potential PET-MAD (16 atoms): 24 s on 16 vCPUs (AMD EPYC).", "r²SCAN single points of the perfect crystal, in the DFT code (28 atoms): 169 s on 8 vCPUs (Intel Xeon).", "r²SCAN relaxations and single points along a slip, in the DFT code, 7 runs (28 atoms): 80 to 172 s each on 16 vCPUs (AMD EPYC, AMD EPYC 9755, Intel Xeon, Intel Xeon 6975P-C, Intel Xeon Platinum 8488C).", "HSE06 single points on r²SCAN's structures, in the DFT code (28 atoms): 371 s on 16 vCPUs (Intel Xeon 6975P-C).", "PBEsol search for the perfect crystal's volume, in the DFT code (4 atoms): 5 s on 8 vCPUs (AMD EPYC).", "PBEsol single points on r²SCAN's structures, in the DFT code (28 atoms): 113 s on 16 vCPUs (Intel Xeon 6975P-C).", "LDA search for the perfect crystal's volume, in the DFT code (4 atoms): 6 s on 8 vCPUs (AMD EPYC).", "LDA single points on r²SCAN's structures, in the DFT code (28 atoms): 89 s on 16 vCPUs (AMD EPYC)."]}